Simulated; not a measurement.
{"property": "nucleation of a metal on a surface: a small cluster, flat against heaped", "metal": "Au", "atoms": 5, "substrate": "graphene", "series": ["Au clusters on graphene, by the number of atoms", "Clusters of 5 atoms on graphene, by the metal", "Clusters of 5 Au atoms, by the substrate"], "slab": "It's one free-standing layer. Its cell has 50 atoms.", "method": "Plane-wave PAW DFT, with a dipole correction, a 4×4 k-mesh and 0.05 eV of Gaussian smearing, from which the energies are extrapolated to none. r²SCAN+rVV10 (cutoff 450 eV) chose the structures. PBEsol (420 eV) and rev-vdW-DF2 (420 eV) relaxed those again wherever they give a value, with no wider search. Each of these has its own lattice constant. In the DFT code each final energy had a search for lower electronic states with collinear spins, which doesn't try every magnetic order. There is no spin–orbit, zero-point or thermal term, and no vibrations were calculated. The free atom is in each method's lowest state, which needn't be the real atom's.", "search": "The learned potentials PET-MAD-S v1.6.0 and PET-OMat-S v1.0.0 (with D3) and a third one relaxed 470 random, grown and altered starts, and any that split or came within 4.3 Å of its periodic image was dropped. r²SCAN+rVV10 at 450 eV on a 2×2 k-mesh shifted off Γ began to relax 20 of their low structures, and went on with 8, of which 4 had the full settings. A potential also chose some of the relaxations' steps, but every structure here ends on DFT's own forces (at most 0.06 eV/Å, or 0.08 in the other relaxed methods).", "definitions": "A cluster is heaped if an atom sits on top of others, or stands over 1.2 Å above one and clearly further from the slab, so an upright one counts. Any other is called flat, and can be tilted, puckered or even three-dimensional. Either may be a saddle. One under which a bond of the slab has parted counts apart, as reacted. Reactions, alloying and defects weren't searched for. But for their difference, the energies are of the lower of flat and heaped, and a positive binding is a gain.", "known_errors": "This method missed our own marks against measurements. In r²SCAN+rVV10, dimers' binding on metals had a median error of 47% (0.09 eV; always guessing the measured median gives 34%), too strong in 6 of 14, with the right sign in 10 of 11 changes over 0.1 eV. Lone atoms' binding, nearly all on metals, had a median error of 26% (0.53 eV; always guessing the measured median gives 15%), too strong in 21 of 26, with the right sign in 48 of 62 changes over 0.1 eV. Whether the flat cluster of six is the lower gave the observed wetting in 50 of 59 pairs, and wrongly said 'wets' in 9 and 'does not wet' in 0, while guessing that metals alone are wetted gets 50. No nitride, silica or passivated face was among these. A search of twice the effort from another seed, on 25 random pairs of this sort, ended over 0.1 eV lower for 8 of 129 structures and as much higher for 1 (by at most 1.2 eV, or 11% of that one's binding against free atoms). It found 6 forms that the first hadn't, and missed 3. With a denser mesh (and a metal one layer thicker) or a wider sheet, the binding per atom of 12 clusters of four against free atoms moved by at most 0.09 eV (2%). Heaped less flat moved by at most 0.11 eV (10% of its mean size), but for one case whose new search missed the lowest heap, by 2.0 eV.", "doubts": ["Some of these results are doubtful; see the notes after them."], "energies_eV": {"heaped less flat, for the whole cluster (positive if flat is lower)": {"r²SCAN+rVV10": -0.01, "PBEsol": -0.53, "rev-vdW-DF2": -0.01}, "binding per atom, against lone adatoms": {"r²SCAN+rVV10": 1.59, "PBEsol": 1.71, "rev-vdW-DF2": 1.51}, "binding of the last atom, against a lone adatom": {"r²SCAN+rVV10": 1.83, "PBEsol": 2.11, "rev-vdW-DF2": 1.65}, "energy per atom over the bulk metal": {"r²SCAN+rVV10": 1.73, "PBEsol": 1.62, "rev-vdW-DF2": 1.48}, "binding per atom, against free atoms": {"r²SCAN+rVV10": 2.09, "PBEsol": 2.12, "rev-vdW-DF2": 1.89}, "binding against two clusters, of 3 and 2 atoms": {"r²SCAN+rVV10": 1.86, "PBEsol": 1.89, "rev-vdW-DF2": 1.62}}, "agreement_on_the_sign": {"heaped less flat, for the whole cluster (positive if flat is lower)": "too close to tell, as a value is within 0.05 eV of zero", "binding per atom, against lone adatoms": "all 3 methods agree"}, "structures_in_r²SCAN+rVV10": {"surface_cell_ang": [[12.27, 0.0], [6.14, 10.63]], "flat": {"shape": "planar", "raised_atoms": 0, "distances_between_neighbours_ang": [2.59, 2.59, 2.64, 2.64, 2.64, 2.74, 2.74], "each_atom's_nearest_in_the_slab_ang": ["C 3.56", "C 3.40", "C 3.42", "C 3.40", "C 3.42"], "heights_over_the_clean_slab's_highest_atom_but_H_ang": [3.25, 3.16, 3.17, 3.16, 3.17], "largest_move_of_a_slab_atom_but_H_ang": 0.08, "bader_charge_e": 0.0, "atoms'_Hirshfeld_moments_muB": [0.2, 0.2, 0.1, 0.2, 0.1], "moment_of_the_cell_muB": 1.0, "work_function_eV": 5.01, "binding_within_the_cluster_lifted_off_and_frozen_eV": 9.44, "binding_of_that_frozen_cluster_to_the_slab_eV": 1.02, "distance_to_its_periodic_image_ang": 7.1, "atoms_from_its_middle_ang": ["Au 0.02 0.99 0.07", "Au 1.30 -1.43 -0.02", "Au 2.60 0.86 -0.01", "Au -1.35 -1.38 -0.02", "Au -2.57 0.95 -0.01"], "nearest_slab_atoms_ang": ["C 1.25 -2.60 -3.21", "C -2.44 -1.89 -3.21", "C -1.21 -2.60 -3.21", "C 3.70 0.23 -3.19", "C -3.66 1.65 -3.18", "C 2.47 -1.89 -3.21", "C -3.66 0.23 -3.19", "C 3.70 1.65 -3.18", "C -2.44 2.36 -3.20", "C 2.47 -0.48 -3.23", "C 0.02 -1.89 -3.24", "C -2.44 -0.48 -3.23", "C 2.47 2.36 -3.20", "C 0.02 2.36 -3.22", "C -1.21 1.65 -3.24", "C 1.25 0.23 -3.26", "C 1.25 1.65 -3.24", "C -1.21 0.23 -3.26", "C 0.02 -0.48 -3.27"]}, "heaped": {"shape": "planar", "raised_atoms": 3, "distances_between_neighbours_ang": [2.59, 2.59, 2.61, 2.61, 2.64, 2.64], "each_atom's_nearest_in_the_slab_ang": ["C 2.27, C 2.50", "C 4.38", "C 2.27, C 2.50", "C 4.81", "C 4.81"], "heights_over_the_clean_slab's_highest_atom_but_H_ang": [2.4, 4.31, 2.4, 4.91, 4.91], "largest_move_of_a_slab_atom_but_H_ang": 0.17, "bader_charge_e": 0.08, "atoms'_Hirshfeld_moments_muB": [0.1, 0.0, 0.1, 0.2, 0.2], "moment_of_the_cell_muB": 0.8, "work_function_eV": 4.42, "binding_within_the_cluster_lifted_off_and_frozen_eV": 8.93, "binding_of_that_frozen_cluster_to_the_slab_eV": 1.53, "distance_to_its_periodic_image_ang": 8.3, "atoms_from_its_middle_ang": ["Au -1.58 -0.91 -1.39", "Au 0.00 0.00 0.52", "Au 1.58 0.92 -1.39", "Au -2.18 -1.26 1.13", "Au 2.18 1.26 1.13"], "nearest_slab_atoms_ang": ["C -1.23 -0.70 -3.62", "C 1.22 0.71 -3.62", "C 2.46 1.43 -3.67", "C -2.47 -1.42 -3.67", "C 0.01 -1.42 -3.75", "C -1.23 0.73 -3.75", "C -0.02 1.43 -3.75", "C 1.23 -0.72 -3.75", "C 3.69 0.71 -3.75", "C 2.45 2.85 -3.75", "C -2.46 -2.84 -3.75", "C -3.70 -0.70 -3.75"]}}, "lone_adatom": {"binding_against_the_free_atom_eV": {"r²SCAN+rVV10": 0.5, "PBEsol": 0.41, "rev-vdW-DF2": 0.38}, "in_r²SCAN+rVV10": {"each_atom's_nearest_in_the_slab_ang": ["C 2.35"], "heights_over_the_clean_slab's_highest_atom_but_H_ang": [2.49], "largest_move_of_a_slab_atom_but_H_ang": 0.14, "bader_charge_e": -0.07, "atoms'_Hirshfeld_moments_muB": [-0.8], "moment_of_the_cell_muB": -1.0, "work_function_eV": 4.75}}, "free_atom's_unpaired_electrons": {"r²SCAN+rVV10": 1.0, "PBEsol": 1.0, "rev-vdW-DF2": 1.0}, "bulk_metal_cohesive_energy_eV": {"r²SCAN+rVV10": 3.82, "PBEsol": 3.73, "rev-vdW-DF2": 3.37}, "clean_slab_in_r²SCAN+rVV10": {"work_function_eV": 4.27}, "other_runs": "Those of the lone adatom, the clean slab and the other references are in this pair's record of two atoms, and each smaller cluster's in its own.", "notes_on_the_results": {"doubts": ["With 5 Au a learned potential gave a lower structure that came too near its periodic image, such as an endless chain, so a larger cell may hold a lower and longer shape.", "The program questioned the state or energy of the flat cluster in PBEsol (unconfirmed_state)."]}, "run_times": ["relaxations with a learned potential, and not DFT, 5 runs (55 atoms): 1 to 12 s each on one shared H100.", "search for a cluster's structures on the learned potential PET-MAD-S v1.6.0 (55 atoms): 444 s on 8 vCPUs (AMD EPYC).", "search for a cluster's structures on the learned potential PET-OMat-S v1.0.0 (55 atoms): 486 s on 8 vCPUs (AMD EPYC).", "r²SCAN+rVV10 points of a first look at a cluster, in the DFT code, 8 runs (55 atoms): 61 to 90 s each on 8 vCPUs (AMD EPYC).", "r²SCAN+rVV10 points of a first look at a cluster (first steps chosen on PET-OMat-S v1.0.0, corrected to them), in the DFT code, 8 runs (55 atoms): 70 to 139 s each on 8 vCPUs (AMD EPYC, Intel Xeon).", "r²SCAN+rVV10 points of a first look at a cluster (first steps chosen on PET-MAD-S v1.6.0, corrected to them), in the DFT code, 4 runs (55 atoms): 68 to 89 s each on 8 vCPUs (AMD EPYC).", "r²SCAN+rVV10 points that relax a cluster, in the DFT code, 3 runs (55 atoms): 39 to 47 s each on 8 vCPUs (AMD EPYC, Intel Xeon).", "r²SCAN+rVV10 points that relax a cluster (first steps chosen on PET-OMat-S v1.0.0, corrected to them), in the DFT code, 3 runs (55 atoms): 44 to 114 s each on 8 vCPUs (AMD EPYC).", "r²SCAN+rVV10 points that relax a cluster (first steps chosen on PET-MAD-S v1.6.0, corrected to them), in the DFT code (55 atoms): 133 s on 8 vCPUs (AMD EPYC).", "r²SCAN+rVV10 points that relax a cluster, with the search for lower states, in the DFT code (55 atoms): 248 s on 16 vCPUs (AMD EPYC).", "r²SCAN+rVV10 points that relax a cluster, with the search for lower states (first steps chosen on PET-OMat-S v1.0.0, corrected to them), in the DFT code, 2 runs (55 atoms): 216 to 692 s each on 16 vCPUs (AMD EPYC).", "r²SCAN+rVV10 points that relax a cluster, with the search for lower states (first steps chosen on PET-MAD-S v1.6.0, corrected to them), in the DFT code (55 atoms): 273 s on 16 vCPUs (AMD EPYC).", "PBEsol points that relax a cluster, with the search for lower states, in the DFT code (55 atoms): 378 s on 16 vCPUs (Intel Xeon).", "rev-vdW-DF2 points that relax a cluster, with the search for lower states, in the DFT code (55 atoms): 222 s on 16 vCPUs (AMD EPYC).", "r²SCAN+rVV10 single points of a cluster lifted off its slab, with the search for lower states, in the DFT code, 2 runs (5 atoms): 87 to 91 s each on 8 vCPUs (AMD EPYC).", "PBEsol points that relax a cluster, with the search for lower states (first steps chosen on PET-OMat-S v1.0.0, corrected to them), in the DFT code (55 atoms): 186 s on 16 vCPUs (AMD EPYC).", "rev-vdW-DF2 points that relax a cluster, with the search for lower states (first steps chosen on PET-OMat-S v1.0.0, corrected to them), in the DFT code (55 atoms): 366 s on 16 vCPUs (AMD EPYC)."]}